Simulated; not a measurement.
{"property": "nucleation of a metal on a surface: a small cluster, flat against heaped", "metal": "Mn", "atoms": 3, "substrate": "Pt(111)", "series": ["Mn clusters on Pt(111), by the number of atoms", "Clusters of 3 atoms on Pt(111), by the metal", "Clusters of 3 Mn atoms, by the substrate"], "slab": "The slab was cut from the bulk crystal, and its lowest 32 atoms are held. Its cell has 64 atoms.", "method": "Plane-wave PAW DFT, with a dipole correction, a 3×3 k-mesh and 0.15 eV of Gaussian smearing, from which the energies are extrapolated to none. r²SCAN+rVV10 (cutoff 570 eV) chose the structures. RPBE (420 eV) and PBEsol (420 eV) relaxed those again wherever they give a value, with no wider search. Each of these has its own lattice constant. In the DFT code each final energy had a search for lower electronic states with collinear spins, which doesn't try every magnetic order. There is no spin–orbit, zero-point or thermal term, and no vibrations were calculated. The free atom is in each method's lowest state, which needn't be the real atom's.", "search": "The learned potentials PET-MAD-S v1.6.0 and PET-OMat-S v1.0.0 (with D3) relaxed 200 random, grown and altered starts, and any that split or came within 4.3 Å of its periodic image was dropped. r²SCAN+rVV10 at 450 eV on a 2×2 k-mesh shifted off Γ began to relax 11 of their low structures, and went on with 6, of which 2 had the full settings. A potential also chose some of the relaxations' steps, but every structure here ends on DFT's own forces (at most 0.06 eV/Å, or 0.08 in the other relaxed methods).", "definitions": "A cluster is heaped if an atom sits on top of others, or stands over 1.2 Å above one and clearly further from the slab, so an upright one counts. Any other is called flat, and can be tilted, puckered or even three-dimensional. Either may be a saddle. One under which a bond of the slab has parted counts apart, as reacted. Reactions, alloying and defects weren't searched for. But for their difference, the energies are of the lower of flat and heaped, and a positive binding is a gain.", "known_errors": "This method missed our own marks against measurements. In r²SCAN+rVV10, dimers' binding on metals had a median error of 47% (0.09 eV; always guessing the measured median gives 34%), too strong in 6 of 14, with the right sign in 10 of 11 changes over 0.1 eV. Lone atoms' binding, nearly all on metals, had a median error of 26% (0.53 eV; always guessing the measured median gives 15%), too strong in 21 of 26, with the right sign in 48 of 62 changes over 0.1 eV. Whether the flat cluster of six is the lower gave the observed wetting in 50 of 59 pairs, and wrongly said 'wets' in 9 and 'does not wet' in 0, while guessing that metals alone are wetted gets 50. No nitride, silica or passivated face was among these. A search of twice the effort from another seed, on 25 random pairs of this sort, ended over 0.1 eV lower for 8 of 129 structures and as much higher for 1 (by at most 1.2 eV, or 11% of that one's binding against free atoms). It found 6 forms that the first hadn't, and missed 3. With a denser mesh (and a metal one layer thicker) or a wider sheet, the binding per atom of 12 clusters of four against free atoms moved by at most 0.09 eV (2%). Heaped less flat moved by at most 0.11 eV (10% of its mean size), but for one case whose new search missed the lowest heap, by 2.0 eV.", "doubts": ["Some of these results are doubtful; see the notes after them."], "energies_eV": {"binding per atom, against lone adatoms": {"r²SCAN+rVV10": -0.07, "RPBE": -0.06, "PBEsol": 0.0}, "binding of the last atom, against a lone adatom": {"r²SCAN+rVV10": -0.02, "RPBE": -0.03, "PBEsol": 0.08}, "binding per atom, against free atoms": {"r²SCAN+rVV10": 4.21, "RPBE": 3.47, "PBEsol": 4.36}}, "agreement_on_the_sign": {"binding per atom, against lone adatoms": "too close to tell, as a value is within 0.04 eV of zero"}, "forms_not_found": {"heaped": "Of the heaped structures that r²SCAN+rVV10 followed, 3 became flat."}, "structures_in_r²SCAN+rVV10": {"surface_cell_ang": [[11.1, 0.0], [5.55, 9.62]], "flat": {"shape": "planar", "raised_atoms": 0, "distances_between_neighbours_ang": [2.91, 2.91, 2.98], "each_atom's_nearest_in_the_slab_ang": ["Pt 2.52, Pt 2.55, Pt 2.55", "Pt 2.50, Pt 2.57, Pt 2.57", "Pt 2.50, Pt 2.57, Pt 2.57"], "heights_over_the_clean_slab's_highest_atom_but_H_ang": [2.01, 2.01, 2.01], "largest_move_of_a_slab_atom_but_H_ang": 0.11, "bader_charge_e": 2.19, "atoms'_Hirshfeld_moments_muB": [4.5, -4.6, -4.6], "moment_of_the_cell_muB": -4.9, "work_function_eV": 4.34, "binding_within_the_cluster_lifted_off_and_frozen_eV": 1.9, "binding_of_that_frozen_cluster_to_the_slab_eV": 10.72, "distance_to_its_periodic_image_ang": 8.1, "atoms_from_its_middle_ang": ["Mn 1.44 0.83 0.00", "Mn -1.47 0.88 0.00", "Mn 0.02 -1.71 0.00"], "nearest_slab_atoms_ang": ["Pt 0.01 -3.28 -1.95", "Pt -2.83 1.65 -1.95", "Pt 2.84 1.64 -1.94", "Pt 0.01 1.68 -1.94", "Pt 1.46 -0.83 -1.94", "Pt -1.43 -0.83 -1.92"]}}, "lone_adatom": {"binding_against_the_free_atom_eV": {"r²SCAN+rVV10": 4.27, "RPBE": 3.53, "PBEsol": 4.36}, "in_r²SCAN+rVV10": {"each_atom's_nearest_in_the_slab_ang": ["Pt 2.51, Pt 2.51, Pt 2.51"], "heights_over_the_clean_slab's_highest_atom_but_H_ang": [1.93], "largest_move_of_a_slab_atom_but_H_ang": 0.08, "bader_charge_e": 0.94, "atoms'_Hirshfeld_moments_muB": [4.6], "moment_of_the_cell_muB": 3.9, "work_function_eV": 4.87}}, "free_atom's_unpaired_electrons": {"r²SCAN+rVV10": 5.0, "RPBE": 5.0, "PBEsol": 5.0}, "clean_slab_in_r²SCAN+rVV10": {"work_function_eV": 5.83}, "other_runs": "Those of the lone adatom, the clean slab and the other references are in this pair's record of two atoms, and each smaller cluster's in its own.", "notes_on_the_results": {"doubts": ["The program questioned the state or energy of the clean slab in r²SCAN+rVV10 (unconfirmed_nonmagnetic_state)."]}, "run_times": ["search for a cluster's structures on the learned potential PET-MAD-S v1.6.0 (67 atoms): 264 s on 8 vCPUs (Intel Xeon).", "search for a cluster's structures on the learned potential PET-OMat-S v1.0.0 (67 atoms): 129 s on 8 vCPUs (Intel Xeon).", "r²SCAN+rVV10 points of a first look at a cluster (first steps chosen on PET-MAD-S v1.6.0, corrected to them), in the DFT code, 6 runs (67 atoms): 26 to 46 s each on one H100.", "r²SCAN+rVV10 points of a first look at a cluster (first steps chosen on PET-OMat-S v1.0.0, corrected to them), in the DFT code, 5 runs (67 atoms): 24 to 29 s each on one H100.", "r²SCAN+rVV10 points that relax a cluster (first steps chosen on PET-OMat-S v1.0.0, corrected to them), in the DFT code, 2 runs (67 atoms): 15 s each on one H100.", "r²SCAN+rVV10 points that relax a cluster (first steps chosen on PET-MAD-S v1.6.0, corrected to them), in the DFT code, 2 runs (67 atoms): 48 to 54 s each on one H100.", "r²SCAN+rVV10 points that relax a cluster, with the search for lower states (first steps chosen on PET-OMat-S v1.0.0, corrected to them), in the DFT code, 2 runs (67 atoms): 95 to 103 s each on one H100.", "RPBE points that relax a cluster, with the search for lower states (first steps chosen on PET-OMat-S v1.0.0, corrected to them), in the DFT code (67 atoms): 35 s on one H100.", "PBEsol points that relax a cluster, with the search for lower states (first steps chosen on PET-OMat-S v1.0.0, corrected to them), in the DFT code (67 atoms): 39 s on one H100.", "r²SCAN+rVV10 single points of a cluster lifted off its slab, with the search for lower states, in the DFT code (3 atoms): 11 s on one H100."]}